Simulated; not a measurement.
{"formula": "Sc(SeO3)(OH)", "space_group": "P-1", "property": "Bader charges", "method": {"name": "r²SCAN, with Bader's analysis of the density", "program": "our DFT code", "known_error": "In our tests on over 100 crystals, our DFT code's and VASP's mean charges of an element differed by 0.01 e in the median, and by about 0.3 e at most, in perchlorates, where our DFT code's match a calculation with all the electrons."}, "notes": ["Sites are numbered by element in the order of the structure's list, and are given only where an element's atoms differ by 0.05 e or more.", "A Bader charge is not an oxidation state: in a salt it's usually smaller, and in an alloy it also counts how the atoms share the space.", "Our own script averages the atoms' charges, and gives any maximum of the density on a bond between two like atoms of a non-metal or metalloid to those atoms.", "The remaining notes are on the crystal's structure and ground state.", "The gap in r²SCAN is typically 20 to 30% too narrow, by our tests."], "structure": {"cell": {"a": 5.682, "b": 7.932, "c": 8.065, "alpha": 88.14, "beta": 79.24, "gamma": 82.07}, "sites": [["Sc", "2i", 0.0961, 0.0185, 0.1878], ["Sc", "2i", 0.3124, 0.6858, 0.4821], ["H", "2i", 0.1499, 0.2277, 0.4013], ["H", "2i", 0.4889, 0.0905, 0.7145], ["Se", "2i", 0.0967, 0.3687, 0.7667], ["Se", "2i", 0.44, 0.7312, 0.876], ["O", "2i", 0.0006, 0.2024, 0.3715], ["O", "2i", 0.1451, 0.5596, 0.3203], ["O", "2i", 0.1433, 0.1595, 0.7164], ["O", "2i", 0.175, 0.8662, 0.9562], ["O", "2i", 0.3306, 0.4426, 0.6234], ["O", "2i", 0.3499, 0.8758, 0.3046], ["O", "2i", 0.348, 0.1716, 0.0624], ["O", "2i", 0.4717, 0.7825, 0.6688]], "relaxed_in": "r²SCAN", "starting_structure": "a guess, made by putting other elements into another crystal's structure, and relaxing or resizing it with learned potentials"}, "values": {"mean_charges_e": {"Sc": 2.18, "H": 0.62, "Se": 2.09, "O": -1.22}, "charges_of_unlike_sites_e": {"O1": -1.3, "O2": -1.18, "O3": -1.18, "O4": -1.23, "O5": -1.23, "O6": -1.31, "O7": -1.17, "O8": -1.18}, "mean_basin_volumes_Å3": {"Sc": 8.5, "H": 2.0, "Se": 17.3, "O": 15.1}}, "ground_state": {"method": "r²SCAN", "program": "our DFT code", "energy_above_hull_meV_per_atom": 0, "magnetic_order": "none"}, "run_times": {"this_property": ["Our DFT code, r²SCAN single point with Bader charges (28 atoms, 112 k-points): 19 s on 16 vCPUs (Intel Xeon)."]}}